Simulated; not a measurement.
{"material": "I4₁/amd HfSiO₄(100) on P-3m1 Ho₂O₂Se(0001)", "family": "junctions of semiconductors and insulators", "design": {"substrate": "Ho2O2Se", "film": "HfSiO4", "fit": 1}, "method": "One abrupt interface between two stoichiometric slabs in vacuum, at 0 K, with the film strained to the substrate. Indices are on the axes of each space group's standard setting. Each crystal was relaxed beforehand in r²SCAN+rVV10 in VASP. The learned potential PET-MAD ranked its faces and endings, and with D3 chose the arrangement, and but for magnetic metals and some other magnets set the film's thinning and inner displacements and each slab's far face, which DFT holds as they are. r²SCAN+rVV10 in our DFT code (PAW, 480 eV, dipole correction) relaxed up to 6 Å on each side of the interface, and the same atoms of each slab alone, for up to three pairs of endings. The values are those of the pair with the highest work of separation less the cost of its two cuts, which is the potential's less what the bare slabs gain in DFT. Band edges are those of the unstrained bulk crystals in HSE06, plus any spin–orbit shift from r²SCAN in VASP, lined up by the atoms' potentials in each slab's middle, and followed to the interface along any field there.", "check_against_measurements": {"summary": "The valence offsets were compared with published measurements on 103 pairs, whatever face was measured, and the conduction offsets on 40, many of them derived from measured gaps. They were 0.91 and 0.93 eV off (root mean square). Half of the valence offsets were within 0.38 eV, but 19 missed by over 1 eV, and the worst by 3.9 eV. Sorted afterwards, those with a face that is said to be made neutral by a partly filled plane, or with a warning of a field, did no better than predicting no change, and those with a gap of over 6 eV were about 1.2 eV off. The work and the dipole are unchecked. About a fifth of the library was added after this comparison: most of its magnets, ordered alloys and semimetals, every crystal of over 24 atoms, and those with Pr, Nd or a noble gas.", "properties": {"valence offset": {"bar": "missed, with a mean error in a change of 0.92 eV, against a bar of 0.35 and 1.76 for predicting no change", "least_change_taken_as_resolved": "0.95 eV"}, "conduction offset": {"bar": "missed, with a mean error in a change of 0.70 eV, against a bar of 0.35 and 1.42 for predicting no change", "least_change_taken_as_resolved": "0.95 eV"}}}, "known_limit": "Where our DFT code holds a lanthanide's 4f shell in the core, it uses pslibrary's PAW files with an added f projector. That projector was set by agreement with VASP, so a repeat in VASP isn't wholly independent.", "warnings": ["The 4f electrons of Ho are held in the core, as for a trivalent atom, by pslibrary's PAW files with an added f projector that was set by agreement with VASP.", "Nothing tests how far the two crystals would react in time, or whether this interface could be grown. Other faces, endings or oxygen contents can give very different values."], "substrate": {"formula": "Ho2O2Se", "space_group": "P-3m1", "lattice_lengths_A": [3.79, 3.79, 6.744], "face": "(0001)", "cells_in_the_ending": 1, "outer_planes_before_relaxing": "O, Ho at 0.6 Å, Se at 2.5 Å", "on_the_relaxed_bare_face": "each element's outermost atom lies at a depth of 0.0 Å for O, 0.6 Å for Ho and 2.5 Å for Se", "hse06_gap_eV": 2.96, "r2scan_rvv10_gap_without_spin_orbit_coupling_eV": 2.48, "spin_orbit_coupling_included": true, "bare_ionisation_energy_eV": 4.87, "bare_electron_affinity_eV": 1.91}, "film": {"formula": "HfSiO4", "space_group": "I4_1/amd", "lattice_lengths_A": [6.557, 6.557, 5.963], "face": "(100)", "cells_in_the_ending": 1, "outer_planes_before_relaxing": "O₂, Hf₂Si₂O₄ at 1.2 Å, O₂ at 2.4 Å", "on_the_relaxed_bare_face": "each element's outermost atom lies at a depth of 0.0 Å for O, 1.1 Å for Si and 1.3 Å for Hf", "note": "The lattice lengths are the unstrained crystal's, and the bare levels the strained film's.", "hse06_gap_eV": 7.29, "r2scan_rvv10_gap_without_spin_orbit_coupling_eV": 6.06, "spin_orbit_coupling_included": true, "bare_ionisation_energy_eV": 9.31, "bare_electron_affinity_eV": 2.02}, "fit": "2 cells of HfSiO₄(100) on 6 of Ho₂O₂Se(0001), with [010] along [1-100], in 74.6 Å² and 234 atoms; the film is strained by +0.1% and −4.7% in the plane and +1.8% along its normal", "values": {"valence_offset_eV": -4.66, "conduction_offset_eV": -0.33, "work_of_separation_J_per_m2": 0.59, "shortest_distance_across_A": 2.37, "interface_dipole_eV": -0.22, "alignment": "staggered (type II), with the lower conduction edge in HfSiO₄ and the higher valence edge in Ho₂O₂Se"}, "standard_errors": {}, "definitions": {"valence_offset_eV": "The film's valence edge less the substrate's.", "conduction_offset_eV": "The film's conduction edge less the substrate's.", "work_of_separation_J_per_m2": "The energy to part the interface into two relaxed slabs, with the film still strained.", "shortest_distance_across_A": "The shortest distance between an atom of the substrate and one of the film.", "interface_dipole_eV": "How far joining raises the film's levels against the substrate's, from where a common vacuum level puts them."}, "search": ["the learned potential PET-MAD, with D3's dispersion, relaxed 32 placings, and has a work of separation of 0.72 J/m² for this one", "Ho₂O₂Se ends, before relaxing and in one cell of its face, in O, Ho at 0.6 Å, Se at 2.5 Å", "HfSiO₄ ends, before relaxing and in one cell of its face, in O₂, Hf₂Si₂O₄ at 1.2 Å, O₂ at 2.4 Å", "the potential has no spin, and was given Y in place of Ho"], "other_endings": [], "bonding": "shortest distance across 2.37 Å (O–Ho, the film's atom first); contacts within 1.17 times their covalent radii and 0.7 Å of both atoms' shortest: O–Ho 5.4 per nm² at 2.37–2.84 Å", "structure": {"cell_A": [[0.0, 6.564, 0.0], [-11.369, 0.0, 0.0], [0.0, 0.0, 53.76]], "symbols": "O Ho Se Ho O O Ho Se Ho O O Ho Se Ho O O Ho Se Ho O O Ho Se Ho O O Ho Se Ho O O Ho Se Ho O O Ho Se Ho O O Ho Se Ho O O Ho Se Ho O O Ho Se Ho O O Ho Se Ho O O Ho Se Ho O O Ho Se Ho O O Ho Se Ho O O Ho Se Ho O O Ho Se Ho O O Ho Se Ho O O O Hf Hf Si Si O O O O O O O O Hf Hf Si Si O O O O O O O O Hf Hf Si Si O O O O O O O O Hf Hf Si Si O O O O O O O O Hf Hf Si Si O O O O O O O O Hf Hf Si Si O O O O O O O O Hf Hf Si Si O O O O O O O O Hf Hf Si Si O O O O O O O O Hf Hf Si Si O O O O O O O O Hf Hf Si Si O O O O O O O O Hf Hf Si Si O O O O O O O O Hf Hf Si Si O O O O O O", "substrate_atoms": 90, "positions_from_the_learned_potential_A": [[-7.58, 2.19, 6.96], [-5.69, 1.09, 7.53], [-7.58, 0.0, 9.53], [-7.58, 2.19, 11.53], [-5.68, 1.09, 12.11], [-7.58, 2.19, 13.81], [-5.68, 1.09, 14.37], [-7.58, -0.0, 16.33], [-7.58, 2.19, 18.3], [-5.68, 1.09, 18.86], [-7.58, 2.19, 20.55], [-5.68, 1.09, 21.16], [-7.56, 6.52, 23.09], [-7.58, 2.15, 25.02], [-5.72, 1.08, 25.52], [-9.47, 5.47, 6.96], [-7.58, 4.37, 7.53], [-9.47, 3.28, 9.53], [-9.48, 5.47, 11.53], [-7.58, 4.38, 12.11], [-9.47, 5.47, 13.81], [-7.58, 4.38, 14.37], [-9.47, 3.28, 16.33], [-9.47, 5.47, 18.3], [-7.58, 4.38, 18.86], [-9.47, 5.47, 20.55], [-7.58, 4.37, 21.14], [-9.5, 3.24, 23.09], [-9.48, 5.43, 25.01], [-7.69, 4.3, 25.7], [-3.79, 2.19, 6.96], [-1.9, 1.09, 7.53], [-3.79, 0.0, 9.53], [-3.79, 2.19, 11.53], [-1.89, 1.09, 12.11], [-3.79, 2.19, 13.81], [-1.89, 1.09, 14.37], [-3.79, -0.0, 16.33], [-3.79, 2.19, 18.3], [-1.89, 1.09, 18.86], [-3.79, 2.19, 20.55], [-1.9, 1.1, 21.16], [-3.79, 0.0, 23.15], [-3.85, 2.24, 25.15], [-2.0, 1.18, 25.77], [-5.68, 5.47, 6.96], [-3.79, 4.37, 7.53], [-5.69, 3.28, 9.53], [-5.69, 5.47, 11.53], [-3.79, 4.38, 12.11], [-5.68, 5.47, 13.81], [-3.79, 4.38, 14.37], [-5.68, 3.28, 16.33], [-5.68, 5.47, 18.3], [-3.79, 4.38, 18.86], [-5.68, 5.47, 20.55], [-3.78, 4.38, 21.16], [-5.68, 3.34, 23.14], [-5.71, 5.46, 25.34], [-3.69, 4.46, 25.78], [-0.0, 2.19, 6.96], [-9.48, 1.09, 7.53], [-0.0, 0.0, 9.53], [-0.0, 2.19, 11.53], [-9.47, 1.09, 12.11], [-0.0, 2.19, 13.81], [-9.47, 1.09, 14.37], [0.0, 0.0, 16.33], [-0.0, 2.19, 18.3], [-9.47, 1.09, 18.86], [-0.0, 2.19, 20.55], [-9.47, 1.09, 21.14], [-0.01, 0.06, 23.14], [-11.35, 2.18, 25.34], [-9.37, 1.02, 25.7], [-1.89, 5.47, 6.96], [-0.0, 4.37, 7.53], [-1.9, 3.28, 9.53], [-1.9, 5.47, 11.53], [-0.0, 4.38, 12.11], [-1.89, 5.47, 13.81], [-0.0, 4.38, 14.37], [-1.89, 3.28, 16.33], [-1.89, 5.47, 18.3], [-0.0, 4.38, 18.86], [-1.89, 5.47, 20.55], [-0.01, 4.37, 21.16], [-1.9, 3.29, 23.15], [-1.84, 5.52, 25.16], [-11.33, 4.36, 25.52], [-8.02, 5.89, 46.8], [-9.06, 2.61, 46.8], [-4.96, 2.61, 45.51], [-6.44, 5.89, 45.51], [-3.5, 5.89, 45.71], [-7.89, 2.61, 45.71], [-4.61, 4.7, 45.71], [-6.79, 3.8, 45.71], [-4.61, 0.52, 45.71], [-6.79, 1.42, 45.71], [-8.8, 2.61, 44.34], [-8.28, 5.89, 44.34], [-5.37, 2.61, 43.47], [-6.03, 5.89, 43.47], [-7.85, 5.89, 42.25], [-3.55, 2.61, 42.25], [-6.4, 2.61, 42.23], [-5.0, 5.89, 42.24], [-7.42, 1.39, 42.24], [-3.97, 0.56, 42.24], [-7.42, 3.84, 42.24], [-3.97, 4.67, 42.24], [-6.0, 5.9, 41.0], [-5.39, 2.61, 40.99], [-8.24, 5.9, 40.15], [-8.84, 2.61, 40.15], [-4.99, 2.61, 38.9], [-6.4, 5.89, 38.9], [-3.56, 5.89, 38.9], [-7.84, 2.61, 38.9], [-4.58, 4.66, 38.91], [-6.82, 3.84, 38.9], [-4.58, 0.56, 38.9], [-6.82, 1.38, 38.9], [-8.85, 2.61, 37.66], [-8.24, 5.89, 37.66], [-5.39, 2.62, 36.81], [-6.0, 5.89, 36.81], [-7.83, 5.89, 35.57], [-3.56, 2.61, 35.57], [-6.4, 2.61, 35.57], [-5.0, 5.89, 35.57], [-7.42, 1.38, 35.57], [-3.98, 0.56, 35.57], [-7.42, 3.84, 35.57], [-3.98, 4.66, 35.57], [-6.0, 5.9, 34.32], [-5.39, 2.61, 34.32], [-8.24, 5.9, 33.48], [-8.84, 2.61, 33.48], [-5.01, 2.61, 32.26], [-6.4, 5.9, 32.25], [-3.56, 5.9, 32.25], [-7.84, 2.61, 32.24], [-4.59, 4.68, 32.2], [-6.82, 3.84, 32.2], [-4.58, 0.56, 32.23], [-6.82, 1.38, 32.24], [-8.86, 2.58, 30.98], [-8.23, 5.86, 30.98], [-5.44, 2.51, 30.12], [-6.0, 6.01, 30.11], [-7.82, 5.89, 28.95], [-3.58, 2.62, 29.01], [-6.34, 2.61, 28.76], [-5.02, 5.89, 28.82], [-7.44, 1.42, 28.59], [-3.93, 0.52, 28.67], [-7.44, 3.8, 28.89], [-3.95, 4.7, 29.01], [-6.13, 5.76, 27.66], [-5.16, 2.72, 27.67], [-2.34, 5.89, 46.8], [-3.37, 2.61, 46.8], [-10.64, 2.61, 45.51], [-0.75, 5.89, 45.51], [-9.19, 5.89, 45.71], [-2.21, 2.61, 45.71], [-10.3, 4.7, 45.71], [-1.1, 3.8, 45.71], [-10.3, 0.52, 45.71], [-1.1, 1.42, 45.71], [-3.12, 2.61, 44.34], [-2.59, 5.89, 44.34], [-11.05, 2.61, 43.47], [-0.35, 5.89, 43.47], [-2.17, 5.89, 42.25], [-9.23, 2.61, 42.25], [-0.71, 2.61, 42.23], [-10.69, 5.89, 42.24], [-1.74, 1.39, 42.24], [-9.66, 0.56, 42.24], [-1.74, 3.84, 42.24], [-9.66, 4.67, 42.24], [-0.32, 5.9, 41.0], [-11.08, 2.61, 40.99], [-2.55, 5.9, 40.15], [-3.16, 2.61, 40.15], [-10.68, 2.61, 38.9], [-0.72, 5.89, 38.9], [-9.24, 5.89, 38.9], [-2.16, 2.61, 38.9], [-10.26, 4.66, 38.91], [-1.14, 3.84, 38.9], [-10.26, 0.56, 38.9], [-1.13, 1.38, 38.9], [-3.16, 2.61, 37.66], [-2.55, 5.89, 37.66], [-11.08, 2.62, 36.81], [-0.32, 5.89, 36.81], [-2.15, 5.89, 35.57], [-9.25, 2.61, 35.57], [-0.71, 2.61, 35.57], [-10.68, 5.89, 35.57], [-1.74, 1.38, 35.57], [-9.66, 0.56, 35.57], [-1.74, 3.84, 35.57], [-9.66, 4.66, 35.57], [-0.32, 5.9, 34.32], [-11.08, 2.61, 34.32], [-2.55, 5.9, 33.48], [-3.16, 2.61, 33.48], [-10.69, 2.62, 32.25], [-0.7, 5.89, 32.26], [-9.24, 5.89, 32.24], [-2.15, 2.61, 32.25], [-10.26, 4.66, 32.24], [-1.13, 3.84, 32.23], [-10.26, 0.55, 32.2], [-1.12, 1.39, 32.2], [-3.2, 2.64, 31.03], [-2.52, 5.92, 31.03], [-11.08, 2.73, 30.11], [-0.27, 5.79, 30.12], [-2.13, 5.9, 29.01], [-9.27, 2.6, 28.95], [-0.69, 2.61, 28.82], [-10.75, 5.89, 28.76], [-1.76, 1.42, 29.01], [-9.64, 0.51, 28.88], [-1.78, 3.8, 28.67], [-9.64, 4.7, 28.58], [-0.56, 6.0, 27.67], [-10.95, 2.48, 27.66]], "relaxed_positions_A": [[-7.58, 2.19, 6.96], [-5.69, 1.09, 7.53], [-7.58, 0.0, 9.53], [-7.58, 2.19, 11.53], [-5.68, 1.09, 12.11], [-7.58, 2.19, 13.81], [-5.68, 1.09, 14.37], [-7.58, 0.0, 16.33], [-7.58, 2.19, 18.3], [-5.68, 1.09, 18.86], [-7.58, 2.19, 20.55], [-5.68, 1.09, 21.11], [-7.57, 6.53, 23.05], [-7.58, 2.15, 24.92], [-5.73, 1.08, 25.45], [-9.47, 5.47, 6.96], [-7.58, 4.37, 7.53], [-9.47, 3.28, 9.53], [-9.48, 5.47, 11.53], [-7.58, 4.38, 12.11], [-9.47, 5.47, 13.81], [-7.58, 4.38, 14.37], [-9.47, 3.28, 16.33], [-9.47, 5.47, 18.3], [-7.58, 4.38, 18.86], [-9.47, 5.47, 20.55], [-7.58, 4.37, 21.1], [-9.49, 3.25, 23.05], [-9.48, 5.44, 24.92], [-7.72, 4.31, 25.68], [-3.79, 2.19, 6.96], [-1.9, 1.09, 7.53], [-3.79, 0.0, 9.53], [-3.79, 2.19, 11.53], [-1.89, 1.09, 12.11], [-3.79, 2.19, 13.81], [-1.89, 1.09, 14.37], [-3.79, 0.0, 16.33], [-3.79, 2.19, 18.3], [-1.89, 1.09, 18.86], [-3.79, 2.19, 20.55], [-1.9, 1.1, 21.12], [-3.78, 0.0, 23.1], [-3.85, 2.24, 25.03], [-2.01, 1.2, 25.72], [-5.68, 5.47, 6.96], [-3.79, 4.37, 7.53], [-5.69, 3.28, 9.53], [-5.69, 5.47, 11.53], [-3.79, 4.38, 12.11], [-5.68, 5.47, 13.81], [-3.79, 4.38, 14.37], [-5.68, 3.28, 16.33], [-5.68, 5.47, 18.3], [-3.79, 4.38, 18.86], [-5.68, 5.47, 20.55], [-3.78, 4.38, 21.12], [-5.68, 3.34, 23.08], [-5.7, 5.48, 25.17], [-3.67, 4.48, 25.73], [0.0, 2.19, 6.96], [-9.48, 1.09, 7.53], [-0.0, 0.0, 9.53], [-0.0, 2.19, 11.53], [-9.47, 1.09, 12.11], [0.0, 2.19, 13.81], [-9.47, 1.09, 14.37], [0.0, 0.0, 16.33], [0.0, 2.19, 18.3], [-9.47, 1.09, 18.86], [0.0, 2.19, 20.55], [-9.47, 1.09, 21.1], [-0.0, 0.06, 23.09], [-11.36, 2.2, 25.17], [-9.34, 1.03, 25.69], [-1.89, 5.47, 6.96], [-0.0, 4.37, 7.53], [-1.9, 3.28, 9.53], [-1.9, 5.47, 11.53], [0.0, 4.38, 12.11], [-1.89, 5.47, 13.81], [0.0, 4.38, 14.37], [-1.89, 3.28, 16.33], [-1.89, 5.47, 18.3], [0.0, 4.38, 18.86], [-1.89, 5.47, 20.55], [-0.01, 4.37, 21.11], [-1.9, 3.29, 23.1], [-1.83, 5.52, 25.04], [-11.33, 4.36, 25.45], [-8.02, 5.85, 46.61], [-9.06, 2.56, 46.61], [-4.96, 2.56, 45.32], [-6.44, 5.85, 45.32], [-3.5, 5.84, 45.52], [-7.89, 2.56, 45.52], [-4.61, 4.66, 45.52], [-6.78, 3.75, 45.52], [-4.61, 0.47, 45.52], [-6.78, 1.37, 45.52], [-8.8, 2.57, 44.15], [-8.28, 5.84, 44.15], [-5.36, 2.57, 43.27], [-6.03, 5.84, 43.27], [-7.85, 5.85, 42.06], [-3.54, 2.56, 42.06], [-6.39, 2.56, 42.04], [-5.0, 5.85, 42.04], [-7.42, 1.34, 42.05], [-3.97, 0.51, 42.05], [-7.42, 3.79, 42.05], [-3.97, 4.62, 42.05], [-6.0, 5.85, 40.8], [-5.39, 2.56, 40.8], [-8.23, 5.85, 39.96], [-8.84, 2.56, 39.96], [-4.99, 2.56, 38.71], [-6.4, 5.85, 38.71], [-3.55, 5.85, 38.71], [-7.84, 2.56, 38.71], [-4.57, 4.62, 38.71], [-6.82, 3.8, 38.71], [-4.58, 0.51, 38.71], [-6.82, 1.33, 38.71], [-8.84, 2.57, 37.47], [-8.23, 5.84, 37.46], [-5.39, 2.57, 36.62], [-6.0, 5.84, 36.62], [-7.83, 5.85, 35.37], [-3.56, 2.56, 35.37], [-6.39, 2.56, 35.37], [-5.0, 5.85, 35.37], [-7.42, 1.33, 35.38], [-3.97, 0.51, 35.37], [-7.42, 3.79, 35.37], [-3.97, 4.62, 35.37], [-6.0, 5.85, 34.13], [-5.39, 2.56, 34.13], [-8.23, 5.85, 33.28], [-8.84, 2.56, 33.28], [-5.01, 2.56, 32.03], [-6.4, 5.85, 32.03], [-3.56, 5.85, 32.05], [-7.84, 2.56, 32.03], [-4.59, 4.63, 32.02], [-6.82, 3.79, 32.02], [-4.58, 0.51, 32.04], [-6.82, 1.33, 32.06], [-8.86, 2.53, 30.79], [-8.22, 5.81, 30.79], [-5.44, 2.47, 29.94], [-6.01, 5.95, 29.93], [-7.81, 5.82, 28.71], [-3.57, 2.59, 28.8], [-6.34, 2.56, 28.58], [-5.01, 5.85, 28.65], [-7.43, 1.36, 28.42], [-3.93, 0.49, 28.53], [-7.45, 3.74, 28.73], [-3.94, 4.67, 28.87], [-6.11, 5.72, 27.5], [-5.15, 2.7, 27.51], [-2.34, 5.85, 46.61], [-3.37, 2.56, 46.61], [-10.64, 2.56, 45.32], [-0.75, 5.85, 45.32], [-9.19, 5.84, 45.52], [-2.21, 2.56, 45.52], [-10.29, 4.66, 45.52], [-1.1, 3.75, 45.52], [-10.29, 0.47, 45.52], [-1.1, 1.37, 45.52], [-3.12, 2.57, 44.15], [-2.59, 5.84, 44.15], [-11.05, 2.57, 43.27], [-0.34, 5.84, 43.27], [-2.16, 5.85, 42.06], [-9.23, 2.56, 42.06], [-0.71, 2.56, 42.04], [-10.68, 5.85, 42.04], [-1.74, 1.34, 42.05], [-9.66, 0.51, 42.05], [-1.74, 3.79, 42.05], [-9.66, 4.62, 42.05], [-0.32, 5.85, 40.8], [-11.08, 2.56, 40.8], [-2.55, 5.85, 39.96], [-3.16, 2.56, 39.96], [-10.67, 2.56, 38.71], [-0.72, 5.85, 38.71], [-9.24, 5.85, 38.71], [-2.15, 2.56, 38.71], [-10.26, 4.62, 38.71], [-1.13, 3.8, 38.71], [-10.26, 0.51, 38.71], [-1.13, 1.33, 38.71], [-3.16, 2.57, 37.47], [-2.55, 5.84, 37.46], [-11.08, 2.57, 36.62], [-0.31, 5.84, 36.62], [-2.15, 5.85, 35.37], [-9.24, 2.56, 35.37], [-0.71, 2.56, 35.37], [-10.68, 5.85, 35.37], [-1.73, 1.33, 35.38], [-9.66, 0.51, 35.37], [-1.73, 3.79, 35.37], [-9.66, 4.62, 35.37], [-0.32, 5.85, 34.13], [-11.08, 2.56, 34.13], [-2.55, 5.85, 33.28], [-3.16, 2.56, 33.28], [-10.68, 2.57, 32.03], [-0.69, 5.85, 32.03], [-9.23, 5.84, 32.03], [-2.15, 2.57, 32.05], [-10.26, 4.61, 32.06], [-1.12, 3.79, 32.05], [-10.26, 0.5, 32.02], [-1.12, 1.35, 32.02], [-3.2, 2.6, 30.84], [-2.5, 5.88, 30.84], [-11.07, 2.67, 29.93], [-0.27, 5.75, 29.94], [-2.14, 5.87, 28.8], [-9.26, 2.53, 28.71], [-0.69, 2.56, 28.65], [-10.74, 5.84, 28.58], [-1.77, 1.38, 28.87], [-9.63, 0.46, 28.73], [-1.77, 3.77, 28.52], [-9.64, 4.65, 28.42], [-0.56, 5.98, 27.51], [-10.96, 2.43, 27.49]], "largest_force_eV_per_A": 0.067}, "notes_on_the_results": {"warnings": ["In the slab of HfSiO₄, the elements' potentials have shifted from the bulk's by amounts that differ by 0.28 eV, and their mean places its edges."]}, "run_times": ["structure search with the learned potential PET-MAD and D3 (234 atoms): 664 s on 16 vCPUs (AMD EPYC).", "r²SCAN+rVV10 potentials and edges of a bulk crystal in our DFT code, 2 runs (5 to 12 atoms): 5 to 7 s each on 16 vCPUs (AMD EPYC).", "HSE06 band edges of a bulk crystal in our DFT code (5 atoms): 34 s on 16 vCPUs (AMD EPYC).", "HSE06 band edges of a bulk crystal in our DFT code (12 atoms): 29 s on 16 vCPUs (Intel Xeon).", "r²SCAN+rVV10 relaxation of a slab in our DFT code, 3 runs (90 to 234 atoms): 125 to 2,873 s each on 16 vCPUs (Intel Xeon).", "r²SCAN+rVV10 single point of a slab in our DFT code, 3 runs (90 to 234 atoms): 44 to 394 s each on 16 vCPUs (Intel Xeon)."]}